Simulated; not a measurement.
{"film": "amorphous In–Ga–Zn oxide (In:Ga:Zn = 1:3:2)", "defect": "one added F", "method": "Plane-wave PAW DFT in our DFT code, at the one k-point (¼, ¼, ¼) and at the film's own fixed lattice. r²SCAN found the structures, with the middle of a smooth cutoff at 330 eV in the searches and then at 540 eV. HSE06, DD-PBE0 and HISS are single points at those structures, at 510 eV. DD-PBE0 has 1/ε∞ = 0.294 of exact exchange, by the film's calculated ε∞, and HISS is a double range-separated hybrid. An even number of electrons was relaxed without spin, and then tested for a lower magnetic state in r²SCAN, but not in the hybrids. \"HSE06, relaxed\" is no single point, but has each structure converged again in HSE06. At each charge DFT relaxed starting structures about the site. Where a first round of those gave a form of the wanted sort, with an even number of electrons, a learned potential proposed more. The lowest form of that sort was taken, which needn't be the lowest in the cell. Where hops were searched, it then settled, step by step, into any lower minimum that it reaches with its charge kept, either over less than 0.2 eV or, if that minimum is no hop away, by a way no higher than its lowest hop. The film wasn't annealed about it. Only the ion F⁻ was searched, between the film's atoms or in the place of an O that it pushes out. The first starts lay within about 3.5 Å of the chosen O, and were followed wherever they relaxed to. A hop moves the defect by over 1.5 Å, or changes which anions are bonded to each other. It keeps its charge all the way, and in r²SCAN has a barrier back of at least 0.15 eV. Ways on which the charge leaves for a band weren't aimed at, and don't count. A move of under 2.5 Å counts only if the ion both loses a metal and gains one. Changing places with an O was hardly searched. A hop may only cross the void that it's in, and leaving that can take several times as much, so the lowest doesn't show how mobile it is. A hop's barrier is r²SCAN's highest saddle over the start, with no zero-point energy or correction for images. Where it has several, those within 0.1 eV of that one were tested too, and some lower ones, as where its prefactor is large. Its rate adds the waiting time over any of them that lengthens the wait by a quarter or more in some method. An untested one may still be the slowest. A rate is along that one way, and counts no time in any minimum but the start. A hop's end may fall further. A single hop may be undone, so these aren't the activation energies of diffusion. Rates are from harmonic transition-state theory with quantum modes and no thermal expansion, times Skodje and Truhlar's tunnelling factor for a parabolic barrier. A prefactor is one saddle's rate divided by exp(−barrier/kT), so it includes the zero-point energy, which the barrier leaves out. Every method's rate has r²SCAN's prefactor, in which any other mode within 15 cm⁻¹ of zero counts as 15. A hop is a site's lowest of its sort in r²SCAN, even where the defect would sooner ionise. A site has no value where none of that sort was converged, and may have none where its search suggests a lower one, so those that have one needn't be typical. Nor has it one in a method in which the hop is shallow, with a filled level at its start or a counted saddle over the conduction edge or within 0.3 eV of it. Of a site's hops that end with the same sort of bonds among anions, only the lowest counts, and none does where a lower way was left unjoined. Two sites that lead to one form and hop count once. Each quantity is over the sites that have it in all the methods shown, if there are at least four, and a method that lacks over a fifth of its sites isn't shown. Any groups are by the metals about the defect's anion at the start.", "film's_making": "The film is modelled by 8 cubic, periodic and stoichiometric cells of 168 atoms, with no surface and no hydrogen of their own. A learned potential cooled each from a melt, at 10 K/ps from 1,900 to 700 K, at no pressure. r²SCAN relaxed the cells to zero pressure, though a cube keeps a shear stress of about 1 GPa, and aged them: it put a vacancy (neutral, and +2) or a proton at each O, or a hydride beside each metal atom, relaxed, undid that and relaxed again, and kept any form that was over 0.04 eV lower with no O–O or metal–metal bond. A wider search can still find lower ones. A sputtered or ALD film isn't made so, and its structure may differ.", "known_errors": {"hops": "At 14 sites of seven such defects in two compositions, r²SCAN's search was repeated with about twice the starts and paths. Two, of F and Cl in an O's place, found lower starts and hadn't ended. Of the others' 14 lowest barriers, eight stayed within 0.05 eV, and six fell, by 3 to 23%, so a lower hop is often missed. Converged again in cells four times as large, in r²SCAN at the lower cutoff, 13 barriers moved by 0.06 eV (root mean square; 4% of their mean), and one of them by about 20%. Another, which moves 26 atoms, didn't converge there. At the same structures, 94 r²SCAN barriers, none of them O₂'s, differed in VASP by 0.05 eV (root mean square; 4% of their mean), and the oxide ion's by 9%. Against the RPA at the same structures, 131 barriers of F, Cl, N₂ and the oxide ion differed by 8% in r²SCAN, 4% in HSE06, 5% in DD-PBE0 and 14% in HISS (root mean squares, over their mean of 1.3 eV). These defects' prefactors weren't tested, and nor was the harmonic approximation."}, "lab_check": {"hops": "We know of no measured barrier or rate that is surely this defect's, so these values are unchecked."}, "density_g/cm³": 5.48, "sites": "16 in 8 cells, each an O that was chosen at random, apart from its cell's others", "sites_at_which_a_hop_was_found,_by_charge": {"−1": 16}, "the barrier of the lowest hop found at charge −1 (F moves to another place), in eV": {"sites": 14, "mean": {"r²SCAN": 1.08, "HSE06": 1.13, "DD-PBE0": 1.16, "HISS": 1.25, "HSE06, relaxed": 1.13}, "standard_deviation": {"r²SCAN": 0.31, "HSE06": 0.32, "DD-PBE0": 0.33, "HISS": 0.39, "HSE06, relaxed": 0.32}, "least": {"r²SCAN": 0.62, "HSE06": 0.65, "DD-PBE0": 0.64, "HISS": 0.65, "HSE06, relaxed": 0.65}, "most": {"r²SCAN": 1.64, "HSE06": 1.75, "DD-PBE0": 1.82, "HISS": 2.09, "HSE06, relaxed": 1.75}, "HSE06's_mean_by_the_metals": {"GaZn": "1.26 at 5 sites", "InGa": "1.05 at 3 sites"}}, "log10 of the rate per second of the lowest hop found at charge −1 (F moves to another place), at 100 °C": {"sites": 14, "mean": {"r²SCAN": -1.6, "HSE06": -2.3, "DD-PBE0": -2.7, "HISS": -4.0, "HSE06, relaxed": -2.3}, "standard_deviation": {"r²SCAN": 4.2, "HSE06": 4.2, "DD-PBE0": 4.4, "HISS": 5.1, "HSE06, relaxed": 4.2}}, "log10 of the rate per second of the lowest hop found at charge −1 (F moves to another place), at 250 °C": {"sites": 14, "mean": {"r²SCAN": 2.5, "HSE06": 2.1, "DD-PBE0": 1.8, "HISS": 0.9, "HSE06, relaxed": 2.1}, "standard_deviation": {"r²SCAN": 3.0, "HSE06": 3.0, "DD-PBE0": 3.1, "HISS": 3.7, "HSE06, relaxed": 3.0}}, "log10 of the rate per second of the lowest hop found at charge −1 (F moves to another place), at 400 °C": {"sites": 14, "mean": {"r²SCAN": 4.8, "HSE06": 4.5, "DD-PBE0": 4.3, "HISS": 3.6, "HSE06, relaxed": 4.5}, "standard_deviation": {"r²SCAN": 2.3, "HSE06": 2.4, "DD-PBE0": 2.4, "HISS": 2.8, "HSE06, relaxed": 2.4}}}